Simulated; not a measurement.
{"formula": "SnTcF6", "space_group": "R-3", "property": "altermagnetism and spin splitting", "method": {"name": "r²SCAN", "program": "dft", "known_error": "Its classing of a given order agreed with a second analysis for all 137 antiferromagnets in our tests, so it is as sure as the calculated order and structure."}, "notes": ["The values leave out spin–orbit coupling.", "The remaining notes are on the crystal's structure and ground state.", "r²SCAN can choose the wrong magnetic order, or give one to a crystal that really has none."], "caution": "The crystal's structure or ground state is in some doubt; see the notes after the results.", "structure": {"cell": {"a": 5.382, "c": 15.474}, "sites": [["Sn", "3a", 0, 0, 0], ["Tc", "3b", 0, 0, 0.5], ["F", "18f", 0.0002, 0.2928, 0.4262]], "relaxed_in": "r²SCAN", "starting_structure": "a guess, made by putting other elements into another crystal's structure, and relaxing or resizing it with learned potentials"}, "values": {"is_altermagnet": false, "largest_spin_moment_within_a_sphere_μB": 1.74}, "ground_state": {"method": "r²SCAN", "program": "dft", "energy_above_hull_meV_per_atom": 1, "magnetic_order": "antiferromagnetic"}, "notes_on_the_results": {"notes": ["In the calculated order, spins are parallel out to 5.38 Å, and opposed in all of the Tc–Tc pairs at 6.02 Å and in all at 8.08 Å. The real crystal's pattern can be another.", "It isn't an altermagnet, since a translation takes one spin's atoms to the other's, which makes the two spins' bands the same at every k-point. None of the orders that were searched is one.", "The remaining notes are on the crystal's structure and ground state.", "Without a U, the gap in r²SCAN of a compound with moments on an open d shell can be several times too narrow."]}}